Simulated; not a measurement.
{"property": "nucleation of a metal on a surface: a small cluster, flat against heaped", "metal": "Ni", "atoms": 3, "substrate": "bare AlN(10-10)", "series": ["Ni clusters on bare AlN(10-10), by the number of atoms", "Clusters of 3 atoms on bare AlN(10-10), by the metal", "Clusters of 3 Ni atoms, by the substrate"], "slab": "The slab was cut from the bulk crystal, with 4 bilayers and a bare, relaxed back. The lowest 2 are held. Its cell has 96 atoms.", "method": "Plane-wave PAW DFT, with a dipole correction, a 2×2 k-mesh and 0.03 eV of Gaussian smearing, from which the energies are extrapolated to none. r²SCAN+rVV10 (cutoff 510 eV) chose the structures. PBEsol (510 eV) and rev-vdW-DF2 (510 eV) relaxed those again wherever they give a value, with no wider search. All are on r²SCAN+rVV10's lattice. In the DFT code each final energy had a search for lower electronic states with collinear spins, which doesn't try every magnetic order. There is no spin–orbit, zero-point or thermal term, and no vibrations were calculated. The free atom is in each method's lowest state, which needn't be the real atom's.", "search": "The learned potentials PET-MAD-S v1.6.0 and PET-OMat-S v1.0.0 (with D3) and a third one relaxed 370 random, grown and altered starts, and any that split or came within 4.3 Å of its periodic image was dropped. r²SCAN+rVV10 at 450 eV on a 1×1 k-mesh shifted off Γ began to relax 17 of their low structures, and went on with 7, of which 3 had the full settings. A potential also chose some of the relaxations' steps, but every structure here ends on DFT's own forces (at most 0.06 eV/Å, or 0.08 in the other relaxed methods). In rev-vdW-DF2 the lone adatom is a lower one, at another site or spin than the one that is printed, from a separate search for its diffusion in the same cell. The clusters had no such search, so that is left out of the agreement on the binding's sign.", "definitions": "A cluster is heaped if an atom sits on top of others, or stands over 1.2 Å above one and clearly further from the slab, so an upright one counts. Any other is called flat, and can be tilted, puckered or even three-dimensional. Either may be a saddle. One under which a bond of the slab has parted counts apart, as reacted. Reactions, alloying and defects weren't searched for. But for their difference, the energies are of the lower of flat and heaped, and a positive binding is a gain.", "known_errors": "This method missed our own marks against measurements. In r²SCAN+rVV10, dimers' binding on metals had a median error of 47% (0.09 eV; always guessing the measured median gives 34%), too strong in 6 of 14, with the right sign in 10 of 11 changes over 0.1 eV. Lone atoms' binding, nearly all on metals, had a median error of 26% (0.53 eV; always guessing the measured median gives 15%), too strong in 21 of 26, with the right sign in 48 of 62 changes over 0.1 eV. Whether the flat cluster of six is the lower gave the observed wetting in 50 of 59 pairs, and wrongly said 'wets' in 9 and 'does not wet' in 0, while guessing that metals alone are wetted gets 50. No nitride, silica or passivated face was among these. A search of twice the effort from another seed, on 25 random pairs of this sort, ended over 0.1 eV lower for 8 of 129 structures and as much higher for 1 (by at most 1.2 eV, or 11% of that one's binding against free atoms). It found 6 forms that the first hadn't, and missed 3. With a denser mesh (and a metal one layer thicker) or a wider sheet, the binding per atom of 12 clusters of four against free atoms moved by at most 0.09 eV (2%). Heaped less flat moved by at most 0.11 eV (10% of its mean size), but for one case whose new search missed the lowest heap, by 2.0 eV.", "doubts": ["Some of these results are doubtful; see the notes after them."], "energies_eV": {"heaped less flat, for the whole cluster (positive if flat is lower)": {"r²SCAN+rVV10": 0.9}, "binding per atom, against lone adatoms": {"r²SCAN+rVV10": 0.7, "PBEsol": 0.76, "rev-vdW-DF2": 0.66}, "binding of the last atom, against a lone adatom": {"r²SCAN+rVV10": 0.88, "PBEsol": 1.18, "rev-vdW-DF2": 0.99}, "energy per atom over the bulk metal": {"r²SCAN+rVV10": 1.31, "PBEsol": 1.36, "rev-vdW-DF2": 1.21}, "binding per atom, against free atoms": {"r²SCAN+rVV10": 3.54, "PBEsol": 4.1, "rev-vdW-DF2": 3.67}}, "agreement_on_the_sign": {"binding per atom, against lone adatoms": "all 2 methods agree"}, "changes_of_form": ["In PBEsol the heaped cluster became flat.", "In rev-vdW-DF2 the heaped cluster became flat.", "Of the heaped structures that r²SCAN+rVV10 followed, 3 became flat. So the one that is given may be barely stable, or a saddle."], "structures_in_r²SCAN+rVV10": {"surface_cell_ang": [[10.56, 0.0], [-4.69, 8.77]], "flat": {"shape": "planar", "raised_atoms": 0, "distances_between_neighbours_ang": [2.24, 2.24, 2.34], "each_atom's_nearest_in_the_slab_ang": ["N 1.90", "Al 2.52, Al 2.61", "N 1.91"], "heights_over_the_clean_slab's_highest_atom_but_H_ang": [1.46, 2.1, 1.51], "largest_move_of_a_slab_atom_but_H_ang": 0.26, "bader_charge_e": -0.35, "atoms'_Hirshfeld_moments_muB": [0.6, 0.6, 0.9], "moment_of_the_cell_muB": 2.0, "highest_filled_and_lowest_empty_level_on_the_mesh_from_the_vacuum_eV": [-4.1, -3.41], "binding_within_the_cluster_lifted_off_and_frozen_eV": 4.49, "binding_of_that_frozen_cluster_to_the_slab_eV": 6.13, "distance_to_its_periodic_image_ang": 8.1, "atoms_from_its_middle_ang": ["Ni -0.73 -1.09 -0.23", "Ni -0.53 1.15 0.41", "Ni 1.26 -0.06 -0.18"], "nearest_slab_atoms_ang": ["N -0.54 -2.36 -1.64", "N 2.19 -0.88 -1.63", "Al -1.96 0.47 -1.66", "Al 0.65 1.88 -1.70", "Al 0.52 -1.05 -2.54", "N -0.35 0.60 -2.66", "Al -2.23 -2.54 -2.46", "Al 3.30 0.41 -2.46", "N -0.16 3.50 -1.68", "N -2.87 2.04 -1.68", "N -3.07 -0.86 -2.51", "N 2.37 2.04 -2.51"]}, "heaped": {"shape": "planar", "raised_atoms": 1, "distances_between_neighbours_ang": [2.22, 2.23, 2.27], "each_atom's_nearest_in_the_slab_ang": ["Al 3.52", "N 1.88", "N 1.90"], "heights_over_the_clean_slab's_highest_atom_but_H_ang": [3.18, 1.77, 1.76], "largest_move_of_a_slab_atom_but_H_ang": 0.2, "bader_charge_e": -0.28, "atoms'_Hirshfeld_moments_muB": [0.9, 0.6, 0.6], "moment_of_the_cell_muB": 2.0, "highest_filled_and_lowest_empty_level_on_the_mesh_from_the_vacuum_eV": [-4.1, -3.09], "binding_within_the_cluster_lifted_off_and_frozen_eV": 4.5, "binding_of_that_frozen_cluster_to_the_slab_eV": 5.22, "distance_to_its_periodic_image_ang": 8.6, "atoms_from_its_middle_ang": ["Ni 0.46 -0.76 0.95", "Ni 0.75 0.92 -0.47", "Ni -1.20 -0.17 -0.48"], "nearest_slab_atoms_ang": ["N 0.88 1.56 -2.24", "N -1.88 0.09 -2.23", "Al -0.96 -1.55 -2.28", "Al 1.73 -0.12 -2.27", "Al -0.78 1.33 -3.05", "Al 1.99 2.81 -3.01"]}}, "lone_adatom": {"binding_against_the_free_atom_eV": {"r²SCAN+rVV10": 2.84, "PBEsol": 3.34, "rev-vdW-DF2": 3.01}, "in_r²SCAN+rVV10": {"each_atom's_nearest_in_the_slab_ang": ["N 2.05, N 2.05"], "heights_over_the_clean_slab's_highest_atom_but_H_ang": [1.37], "largest_move_of_a_slab_atom_but_H_ang": 0.2, "bader_charge_e": -0.06, "atoms'_Hirshfeld_moments_muB": [1.4], "moment_of_the_cell_muB": 2.0, "highest_filled_and_lowest_empty_level_on_the_mesh_from_the_vacuum_eV": [-4.24, -3.14]}}, "free_atom's_unpaired_electrons": {"r²SCAN+rVV10": 2.0, "PBEsol": 2.0, "rev-vdW-DF2": 2.0, "HSE06+D3(BJ)": 2.0}, "bulk_metal_cohesive_energy_eV": {"r²SCAN+rVV10": 4.85, "PBEsol": 5.46, "rev-vdW-DF2": 4.88}, "clean_slab_in_r²SCAN+rVV10": {"band_edges_from_the_vacuum_on_a_2x2_mesh_through_Gamma_eV": [-5.83, -2.68]}, "other_runs": "Those of the lone adatom, the clean slab and the other references are in this pair's record of two atoms, and each smaller cluster's in its own.", "notes_on_the_results": {"doubts": ["The program questioned the state or energy of the flat cluster of 2 in HSE06+D3(BJ) (dispersion_reference_change) and the free atom in rev-vdW-DF2 (unconfirmed_state)."]}, "run_times": ["relaxations with a learned potential, and not DFT, 3 runs (99 atoms): 1 to 18 s each on one shared H100.", "search for a cluster's structures on the learned potential PET-MAD-S v1.6.0 (99 atoms): 432 s on 8 vCPUs (AMD EPYC).", "search for a cluster's structures on the learned potential PET-OMat-S v1.0.0 (99 atoms): 382 s on 8 vCPUs (AMD EPYC).", "r²SCAN+rVV10 points of a first look at a cluster, in the DFT code, 5 runs (99 atoms): 59 to 201 s each on 8 vCPUs (AMD EPYC, Intel Xeon).", "r²SCAN+rVV10 points of a first look at a cluster (first steps chosen on PET-MAD-S v1.6.0, corrected to them), in the DFT code, 4 runs (99 atoms): 124 to 375 s each on 8 vCPUs (AMD EPYC, AMD EPYC 9755, Intel Xeon).", "r²SCAN+rVV10 points of a first look at a cluster (first steps chosen on PET-OMat-S v1.0.0, corrected to them), in the DFT code, 8 runs (99 atoms): 79 to 447 s each on 8 vCPUs (AMD EPYC, Intel Xeon).", "r²SCAN+rVV10 points that relax a cluster (first steps chosen on PET-MAD-S v1.6.0, corrected to them), in the DFT code, 4 runs (99 atoms): 88 to 215 s each on 8 vCPUs (AMD EPYC).", "r²SCAN+rVV10 points that relax a cluster (first steps chosen on PET-OMat-S v1.0.0, corrected to them), in the DFT code, 2 runs (99 atoms): 104 to 662 s each on 8 vCPUs (AMD EPYC).", "r²SCAN+rVV10 points that relax a cluster, in the DFT code (99 atoms): 151 s on 8 vCPUs (Intel Xeon).", "r²SCAN+rVV10 points that relax a cluster, with the search for lower states (first steps chosen on PET-MAD-S v1.6.0, corrected to them), in the DFT code, 2 runs (99 atoms): 461 to 475 s each on 16 vCPUs (AMD EPYC).", "r²SCAN+rVV10 points that relax a cluster, with the search for lower states, in the DFT code (99 atoms): 1,633 s on 16 vCPUs (Intel Xeon).", "PBEsol points that relax a cluster, with the search for lower states (first steps chosen on PET-MAD-S v1.6.0, corrected to them), in the DFT code, 2 runs (99 atoms): 493 to 754 s each on 16 vCPUs (AMD EPYC 9755).", "rev-vdW-DF2 points that relax a cluster, with the search for lower states (first steps chosen on PET-MAD-S v1.6.0, corrected to them), in the DFT code, 2 runs (99 atoms): 267 to 268 s each on 16 vCPUs (AMD EPYC).", "r²SCAN+rVV10 single points of a cluster lifted off its slab, with the search for lower states, in the DFT code, 2 runs (3 atoms): 366 to 749 s each on 8 vCPUs (AMD EPYC 9755)."]}